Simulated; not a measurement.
{"property": "segregation of a dopant, solute or vacancy to a planar fault", "host": "AlN", "host_structure": "wurtzite", "fault": "I1 stacking fault on (0 0 0 1)", "guest": "Be on a site of Al, at a charge of −1", "series": ["Guests on sites of Al at the I1 stacking fault on (0 0 0 1) in wurtzite AlN"], "definition": "A segregation energy is that of the cell with the guest at a site, less that with it at the reference, 13.4 Å from the fault's middle. A negative one means that the fault binds the guest. The cell has a uniform background of opposite charge, and no free carriers. The record is for this charge alone, which needn't be the stable one. The fault is polar: in r²SCAN an electron's potential energy steps by −0.291 eV across it, as the height rises towards the cation face. So a negative guest lies 0.291 eV higher anywhere below the fault, until free carriers screen the step. Its energies are shifted to count from the crystal on the other side, with the repeated cell's own field taken out. Every method takes r²SCAN's step, so they agree more than they otherwise would.", "method": "r²SCAN, with plane waves and PAW, in a fixed periodic cell of 264 sites, in which the faults lie 27 Å apart and the guest 10.8 Å from its images. The learned potential PET-MAD, which knows no charge, relaxed 24 starts, with the guest or its neighbours pushed off each site. r²SCAN relaxed every atom, from each ideal site, shaken and without symmetry. The plane waves faded out smoothly about a cutoff of 510 eV, with Gaussian smearing of 0.01 eV, and energies are taken to zero width. The k-mesh was 2×2×1, shifted off Γ. The DFT code's search for lower electronic states ran on each final structure, and included magnetic ones. HSE06 and PBEsol repeated the main sites as single points on r²SCAN's structures, at 480 and 480 eV. The structures were scaled by 1.002 for PBEsol, which brings the pure host to that functional's own volume. There is no spin–orbit coupling, and no vibration or temperature. Neighbours are listed out to 2.30 Å, or to 1.22 times the nearest one's distance if that is more.", "known_errors": "No segregation energy has been checked against a measurement. Wider or longer cells moved ten guests' energies by 0.003 eV (3%) on average, and at most by 0.019. A search with about three times the starts, and harder shakes, changed one of 32 cases drawn at random by over 0.01 eV: an interstitial H, by 0.08. None of those guests had a lone pair.", "segregation_energy_on_the_site_nearest_the_fault's_middle_eV": {"r2SCAN": 0.271, "HSE06": 0.273, "PBEsol": 0.271}, "agreement": "The methods agree on the sign. They span 0.002, or 1% of their mean size.", "lowest_site_near_the_fault": {"height_ang": 4.04, "segregation_energy_eV": {"r2SCAN": 0.005, "HSE06": 0.004, "PBEsol": 0.009}}, "sites": [{"height_ang": -0.96, "segregation_energy_eV": {"r2SCAN": 0.271, "HSE06": 0.273, "PBEsol": 0.271}, "r2SCAN": {"without_the_guest": {"stacking": "cubic", "neighbours_ang": "3 N at 1.889, 1 N at 1.911", "bader_charge_e": 2.5}, "neighbours_ang": "3 N at 1.836, 1 N at 1.863", "move_off_the_site_ang": 0.03, "bader_charge_e": 1.73, "gap_on_a_mesh_that_misses_the_band_edges_eV": 4.95}}, {"height_ang": 1.55, "segregation_energy_eV": {"r2SCAN": 0.047, "HSE06": 0.048, "PBEsol": 0.051}, "r2SCAN": {"without_the_guest": {"stacking": "hexagonal", "neighbours_ang": "3 N at 1.893, 1 N at 1.898", "bader_charge_e": 2.5}, "neighbours_ang": "1 N at 1.838, 3 N at 1.843", "move_off_the_site_ang": 0.02, "bader_charge_e": 1.73, "gap_on_a_mesh_that_misses_the_band_edges_eV": 5.08}}, {"height_ang": -3.45, "segregation_energy_eV": {"r2SCAN": 0.293}, "r2SCAN": {"without_the_guest": {"stacking": "hexagonal", "neighbours_ang": "3 N at 1.889, 1 N at 1.899", "bader_charge_e": 2.5}, "neighbours_ang": "1 N at 1.823, 3 N at 1.841", "move_off_the_site_ang": 0.04, "bader_charge_e": 1.73, "gap_on_a_mesh_that_misses_the_band_edges_eV": 4.9}}, {"height_ang": 4.04, "segregation_energy_eV": {"r2SCAN": 0.005, "HSE06": 0.004, "PBEsol": 0.009}, "r2SCAN": {"without_the_guest": {"stacking": "hexagonal", "neighbours_ang": "3 N at 1.889, 1 N at 1.898", "bader_charge_e": 2.5}, "neighbours_ang": "1 N at 1.829, 3 N at 1.841", "move_off_the_site_ang": 0.04, "bader_charge_e": 1.73, "gap_on_a_mesh_that_misses_the_band_edges_eV": 5.13}}, {"height_ang": 11.52, "segregation_energy_eV": {"r2SCAN": 0.001}, "r2SCAN": {"without_the_guest": {"stacking": "hexagonal", "neighbours_ang": "3 N at 1.889, 1 N at 1.898", "bader_charge_e": 2.5}, "neighbours_ang": "1 N at 1.827, 3 N at 1.841", "move_off_the_site_ang": 0.04, "bader_charge_e": 1.73, "gap_on_a_mesh_that_misses_the_band_edges_eV": 4.8}}, {"height_ang": -13.41, "role": "the reference", "stands_at_eV": 0.292, "r2SCAN": {"without_the_guest": {"stacking": "hexagonal", "neighbours_ang": "3 N at 1.889, 1 N at 1.898", "bader_charge_e": 2.5}, "neighbours_ang": "1 N at 1.827, 3 N at 1.841", "move_off_the_site_ang": 0.04, "bader_charge_e": 1.73, "gap_on_a_mesh_that_misses_the_band_edges_eV": 4.77}}], "clean_fault_r2SCAN": {"energy_mJ_per_m2": 105, "expansion_along_the_normal_ang": 0.036, "volume_for_each_site_ang3": 10.42}, "perfect_crystal_r2SCAN": {"space_group": "P6_3mc (186)", "unstrained_cell_to_which_the_indices_refer": {"a_ang": 3.107, "b_ang": 3.107, "c_ang": 4.979, "alpha": 90.0, "beta": 90.0, "gamma": 120.0}, "bulk_modulus_at_fixed_shape_and_sites_GPa": 211, "unstrained_gap_eV": 4.91}, "structures_r2SCAN": {"about": "The atoms are those nearest the guest, in Å from it, with z along the fault's normal.", "cell_ang": [[9.321, -5.382, 0.0], [0.0, 10.763, 0.0], [-1.554, 0.897, 27.42]], "at_a_height_of_-0.96_ang": ["Be 0.000 0.000 0.000", "N 0.000 1.740 -0.587", "N -1.507 -0.870 -0.587", "N 1.507 -0.870 -0.587", "N 0.000 0.000 1.863", "Al 0.000 1.767 -2.459", "Al -1.530 -0.883 -2.459", "Al 1.530 -0.883 -2.459", "Al -1.528 0.882 2.462", "Al 1.528 0.882 2.462", "Al 0.000 -1.764 2.462", "Al -1.535 -2.651 -0.019", "Al 1.535 -2.651 -0.019", "Al -3.063 -0.004 -0.019", "Al 1.528 2.655 -0.019", "Al 3.063 -0.004 -0.019", "Al -1.528 2.655 -0.019", "N 0.000 0.000 -3.122"], "at_the_reference": ["Be 0.000 0.000 0.000", "N 0.000 0.000 1.827", "N 1.509 0.871 -0.595", "N 0.000 -1.742 -0.595", "N -1.509 0.871 -0.594", "Al 1.529 0.883 2.414", "Al 0.000 -1.765 2.414", "Al -1.529 0.883 2.414", "Al 0.000 -1.767 -2.467", "Al 1.530 0.883 -2.467", "Al -1.530 0.883 -2.467", "Al 1.534 2.653 -0.032", "Al 3.065 0.002 -0.032", "Al -1.531 -2.655 -0.032", "Al 1.531 -2.655 -0.032", "Al -3.065 0.002 -0.032", "Al -1.534 2.654 -0.032", "N 0.000 0.000 -3.131"]}, "run_times": ["r²SCAN relaxation of the perfect crystal, in the DFT code (4 atoms): 10 s on 8 vCPUs (AMD EPYC).", "r²SCAN relaxation of a fault, with single points of it and of the perfect crystal, in the DFT code, 2 runs (22 to 38 atoms): 43 to 101 s each on 16 vCPUs (AMD EPYC).", "a search of a guest's sites and forms on the learned potential PET-MAD (264 atoms): 154 s on 16 vCPUs (AMD EPYC).", "r²SCAN runs of the wide cell without a guest, in the DFT code, 2 runs (264 atoms): 18 to 72 s each on 16 vCPUs (AMD EPYC).", "r²SCAN relaxation and single point of a guest at one site, in the DFT code, 6 runs (264 atoms): 225 to 569 s each on 16 vCPUs (AMD EPYC, Intel Xeon).", "HSE06 single points on r²SCAN's structures, in the DFT code (264 atoms): 2,592 s on 32 vCPUs (AMD EPYC 9755).", "PBEsol search for the perfect crystal's volume, in the DFT code (4 atoms): 4 s on 8 vCPUs (AMD EPYC).", "PBEsol single points on r²SCAN's structures, in the DFT code, 4 runs (264 atoms): 83 to 156 s each on 16 vCPUs (AMD EPYC, Intel Xeon, Intel Xeon 6975P-C)."]}